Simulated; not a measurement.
{"material": "amorphous Si₇₇Al₂₃ oxynitride with 8% N", "family": "silicate, aluminate and oxynitride glasses", "design": {"Al": 23, "Mg": 0, "Sr": 0, "La": 0, "Y": 0, "Sc": 0, "Ta": 0, "Ti": 0, "nitrogen": 8}, "nominal_atomic_percent": {"Si": 27.38, "Al": 8.18, "O": 59.29, "N": 5.16}, "method": "One small cell of this glass, which a learned potential quenched from the melt. r²SCAN in the DFT code relaxed the atoms without spin, in a cell whose volume the potential had set, and HSE06 was run on the result. A gap lies between a cell's highest filled and lowest empty levels at Γ, so tail and defect states count. The formation energy is from the elements' crystals and O₂ and N₂ molecules, with no correction. The quench is many orders of magnitude faster than any real melt's, and the glass has no hydrogen or pores, so a deposited film may be denser or lighter. This composition may crystallise, unmix or lose nitrogen when it is really melted.", "check_against_measurements": "None of these values has been checked against measurements.", "atoms_in_the_cell": {"Al": 6, "N": 4, "O": 47, "Si": 22}, "shows_crystalline_order": false, "formation_energy_ev_per_atom": -2.733, "r2scan_gap_ev": 4.403, "hse06_gap_ev": 5.399, "relaxation": {"converged": true, "steps": 7, "energy_change_ev": -0.094, "largest_force_left_ev_per_angstrom": 0.008}, "structure_from_the_learned_potential": {"cubic_cell_side_angstrom": 10.387, "positions_angstrom": {"Al": [[2.531, 1.768, 3.102], [4.344, 1.872, 5.052], [7.172, 5.704, 1.071], [3.893, 7.863, 4.6], [6.186, 3.721, 3.299], [6.56, 4.06, 6.191]], "N": [[9.107, 4.731, 9.055], [6.525, 7.392, 1.027], [2.48, 1.952, 4.952], [6.434, 4.97, 9.868]], "O": [[7.901, 7.57, 4.138], [5.319, 7.353, 3.481], [4.023, 6.824, 5.947], [4.995, 4.542, 7.396], [8.396, 7.477, 8.15], [4.143, 1.443, 0.708], [0.577, 9.821, 9.304], [0.281, 7.1, 9.343], [10.376, 5.903, 7.06], [1.177, 5.989, 1.991], [1.221, 4.038, 8.579], [0.631, 0.928, 6.88], [0.255, 3.796, 0.706], [5.263, 3.569, 1.871], [4.787, 9.4, 1.753], [9.289, 8.512, 0.619], [1.287, 0.649, 2.666], [6.803, 5.359, 2.93], [0.434, 3.463, 6.102], [7.797, 2.882, 2.838], [6.506, 1.077, 1.585], [7.171, 3.379, 7.731], [6.563, 9.204, 7.178], [8.055, 3.656, 5.181], [10.038, 4.245, 3.259], [3.743, 6.982, 1.395], [10.102, 1.988, 9.116], [5.431, 3.308, 4.826], [3.972, 6.191, 8.668], [8.883, 10.189, 7.884], [4.311, 1.15, 3.27], [9.217, 1.16, 1.79], [9.994, 1.869, 4.314], [8.899, 5.649, 1.346], [9.56, 9.725, 3.776], [3.958, 3.86, 9.986], [6.481, 5.734, 5.477], [5.373, 1.069, 6.187], [7.122, 10.034, 4.762], [2.684, 3.11, 2.003], [7.563, 9.359, 2.245], [7.869, 2.778, 0.047], [1.516, 8.341, 0.954], [2.556, 7.789, 3.484], [4.622, 9.269, 5.24], [7.258, 9.353, 9.753], [2.486, 5.007, 6.61]], "Si": [[5.902, 9.975, 5.885], [10.292, 4.983, 1.79], [6.673, 6.512, 4.117], [7.585, 3.912, 9.178], [9.555, 6.316, 8.425], [0.337, 8.474, 10.237], [5.09, 7.793, 1.805], [1.011, 4.631, 7.079], [9.023, 3.273, 4.016], [10.357, 3.583, 9.508], [4.904, 4.893, 9.143], [3.838, 5.739, 7.066], [7.67, 8.635, 0.784], [0.989, 1.994, 5.689], [10.258, 0.566, 8.32], [4.972, 0.615, 1.832], [8.027, 9.158, 3.763], [2.207, 7.266, 1.985], [10.143, 0.656, 3.041], [7.779, 9.028, 8.23], [7.838, 1.94, 1.418], [3.967, 3.076, 1.032]]}}, "structure_relaxed_by_dft": {"cubic_cell_side_angstrom": 10.387, "positions_angstrom": {"Al": [[2.521, 1.777, 3.108], [4.356, 1.847, 5.051], [7.157, 5.699, 1.07], [3.872, 7.86, 4.627], [6.163, 3.714, 3.279], [6.563, 4.059, 6.198]], "N": [[9.109, 4.736, 9.054], [6.519, 7.395, 1.036], [2.486, 1.962, 4.957], [6.422, 4.98, 9.863]], "O": [[7.886, 7.576, 4.079], [5.293, 7.338, 3.497], [4.031, 6.854, 5.999], [5.001, 4.554, 7.391], [8.418, 7.486, 8.177], [4.159, 1.406, 0.698], [0.555, 9.816, 9.316], [0.319, 7.088, 9.352], [0.01, 5.91, 7.073], [1.169, 5.998, 1.964], [1.223, 4.042, 8.591], [0.652, 0.926, 6.901], [0.257, 3.8, 0.698], [5.271, 3.539, 1.837], [4.807, 9.402, 1.801], [9.278, 8.445, 0.593], [1.282, 0.641, 2.678], [6.769, 5.355, 2.911], [0.441, 3.456, 6.134], [7.799, 2.904, 2.849], [6.515, 1.096, 1.625], [7.177, 3.376, 7.739], [6.572, 9.173, 7.149], [8.085, 3.68, 5.2], [10.039, 4.259, 3.245], [3.729, 6.997, 1.398], [10.101, 1.985, 9.122], [5.438, 3.305, 4.823], [3.929, 6.155, 8.694], [8.873, 10.203, 7.868], [4.313, 1.172, 3.268], [9.224, 1.175, 1.794], [10.008, 1.877, 4.315], [8.885, 5.642, 1.335], [9.551, 9.727, 3.763], [3.956, 3.824, 9.963], [6.508, 5.741, 5.474], [5.396, 1.068, 6.196], [7.096, 10.025, 4.724], [2.701, 3.091, 1.978], [7.581, 9.387, 2.196], [7.858, 2.784, 0.05], [1.502, 8.369, 0.984], [2.532, 7.786, 3.504], [4.604, 9.289, 5.213], [7.254, 9.354, 9.738], [2.494, 4.99, 6.603]], "Si": [[5.897, 9.963, 5.874], [10.286, 4.99, 1.775], [6.671, 6.503, 4.105], [7.583, 3.934, 9.178], [9.577, 6.327, 8.435], [0.342, 8.459, 10.24], [5.086, 7.795, 1.82], [1.023, 4.638, 7.092], [9.03, 3.287, 4.024], [10.354, 3.581, 9.504], [4.893, 4.875, 9.134], [3.829, 5.753, 7.09], [7.671, 8.629, 0.76], [1.014, 1.998, 5.722], [10.251, 0.558, 8.326], [4.985, 0.618, 1.843], [8.016, 9.163, 3.725], [2.193, 7.28, 2.001], [10.142, 0.663, 3.047], [7.78, 9.033, 8.215], [7.844, 1.962, 1.433], [3.976, 3.036, 1.0]]}}, "run_times": ["a learned potential's quench at 7 K/ps in LAMMPS, 4 melts to a run, 4 runs (397 to 402 atoms): 2,805 to 4,195 s each on 4 vCPUs (AMD EPYC, Intel Xeon).", "a learned potential's quench of 6 small cells in LAMMPS (79 atoms): 268 s on 4 vCPUs (AMD EPYC).", "r²SCAN relaxation, 6 runs (79 to 81 atoms): 24 to 78 s each on 16 vCPUs (Intel Xeon).", "r²SCAN single point, 6 runs (79 to 81 atoms): 7 to 20 s each on 16 vCPUs (Intel Xeon).", "HSE06 single point, 6 runs (79 to 81 atoms): 25 to 47 s each on 16 vCPUs (Intel Xeon)."]}